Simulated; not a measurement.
{"series": "Reactions of MoHCl4 in the gas: exchange at Mo–Cl", "what_changes": "the other molecule", "about": "These values are gathered from the members' own records, and the series may have further members that aren't given here. A pair of members is compared in the methods that have both. The methods disagree on it if two put it in opposite orders, each by more than any stated margin, and it's otherwise too close to tell if one is within that margin. Signs are counted likewise. A percentage is null where the mean size is within the margin. Agreement between methods doesn't show that they're right.", "quantities": [{"quantity": "the reaction's enthalpy at 298 K, in kJ/mol", "methods_and_checks": ["Single points in def2-TZVPD in PySCF, on ωB97X-D3(BJ) structures (or in a few cases ωB97X-V's) that the learned potential OrbMol-v2 proposed, with harmonic thermal terms. Each is one reaction of free molecules in the gas, which was listed by rule, and the pair may react faster in another way. Against measurements on small molecules, ωB97M-V missed three of our five marks. Its reaction enthalpies are off by 7 kJ/mol on average (8%) in 27 cases with no transition metal, which passed, and by 20 (24%) in 14 with one, which missed. Its 16 rates of abstraction are off threefold on average, which passed. Its 12 other rates are off twentyfold, and their changes between like cases by 106%, which missed. The worst are its only two of transition metals: Ti(NMe2)4 with NH3 is ten million times too slow, for no known reason, and Fe(CO)4 with H2, which changes spin, 20,000 times too fast. Its 20 activation energies are off by 7 kJ/mol (42%), which missed. In that order CCSD(T), which lacks that Ti case, is off by 6%, 16%, elevenfold, eightfold and 21%. Four more cases have no calculated rate. Nearly all the rates are of silanes and germanes, and none is of Mo, W, Ru, Rh or Ir, nor of an exchange between centres, a silylation, an addition to an oxo or a transfer of O."], "members": [{"member": "MoHCl4 + AlH3 → MoH2Cl3 + AlH2Cl", "note": "Its own record has doubts.", "ωB97M-V": -125.2, "PW6B95-D3(BJ)": -109.0, "PBE0-D3(BJ)": -111.8, "r²SCAN-D4": -100.9}, {"member": "MoHCl4 + BH3 → MoH2Cl3 + BH2Cl", "note": "Its own record has doubts.", "ωB97M-V": -60.9, "PW6B95-D3(BJ)": -47.3, "PBE0-D3(BJ)": -51.5, "r²SCAN-D4": -36.9}, {"member": "MoHCl4 + H2 → MoH2Cl3 + HCl", "note": "Its own record has doubts.", "ωB97M-V": 25.6, "PW6B95-D3(BJ)": 44.4, "PBE0-D3(BJ)": 37.8, "r²SCAN-D4": 58.2}, {"member": "MoHCl4 + SiH4 → MoH2Cl3 + SiH3Cl", "ωB97M-V": -48.9, "PW6B95-D3(BJ)": -31.7, "PBE0-D3(BJ)": -35.4, "r²SCAN-D4": -20.8}], "agreement": {"margin": 4.0, "all methods": {"on_each_member's_sign": {"agree": 4, "disagree": 0}, "on_each_pair's_order": {"agree": 6, "disagree": 0}}, "PW6B95-D3(BJ) against ωB97M-V": {"on_each_member's_sign": {"agree": 4, "disagree": 0}, "on_each_pair's_order": {"agree": 6, "disagree": 0}, "mean_difference": 16.4, "mean_absolute_difference_as_percent_of_the_mean_size": 25.2, "mean_absolute_difference_in_changes_between_members_as_percent_of_their_mean_size": 3.6}, "PBE0-D3(BJ) against ωB97M-V": {"on_each_member's_sign": {"agree": 4, "disagree": 0}, "on_each_pair's_order": {"agree": 6, "disagree": 0}, "mean_difference": 12.1, "mean_absolute_difference_as_percent_of_the_mean_size": 18.6, "mean_absolute_difference_in_changes_between_members_as_percent_of_their_mean_size": 2.9}, "r²SCAN-D4 against ωB97M-V": {"on_each_member's_sign": {"agree": 4, "disagree": 0}, "on_each_pair's_order": {"agree": 6, "disagree": 0}, "mean_difference": 27.2, "mean_absolute_difference_as_percent_of_the_mean_size": 41.8, "mean_absolute_difference_in_changes_between_members_as_percent_of_their_mean_size": 6.4}}}, {"quantity": "the enthalpy of the fastest path's highest saddle over the free reactants at 298 K, in kJ/mol", "methods_and_checks": ["Single points in def2-TZVPD in PySCF, on ωB97X-D3(BJ) structures (or in a few cases ωB97X-V's) that the learned potential OrbMol-v2 proposed, with harmonic thermal terms. Each is one reaction of free molecules in the gas, which was listed by rule, and the pair may react faster in another way. Against measurements on small molecules, ωB97M-V missed three of our five marks. Its reaction enthalpies are off by 7 kJ/mol on average (8%) in 27 cases with no transition metal, which passed, and by 20 (24%) in 14 with one, which missed. Its 16 rates of abstraction are off threefold on average, which passed. Its 12 other rates are off twentyfold, and their changes between like cases by 106%, which missed. The worst are its only two of transition metals: Ti(NMe2)4 with NH3 is ten million times too slow, for no known reason, and Fe(CO)4 with H2, which changes spin, 20,000 times too fast. Its 20 activation energies are off by 7 kJ/mol (42%), which missed. In that order CCSD(T), which lacks that Ti case, is off by 6%, 16%, elevenfold, eightfold and 21%. Four more cases have no calculated rate. Nearly all the rates are of silanes and germanes, and none is of Mo, W, Ru, Rh or Ir, nor of an exchange between centres, a silylation, an addition to an oxo or a transfer of O."], "members": [{"member": "MoHCl4 + H2 → MoH2Cl3 + HCl", "note": "Its own record has doubts.", "ωB97M-V": 93.5, "PW6B95-D3(BJ)": 96.1, "PBE0-D3(BJ)": 84.6, "r²SCAN-D4": 85.3}, {"member": "MoHCl4 + SiH4 → MoH2Cl3 + SiH3Cl", "ωB97M-V": 37.5, "PW6B95-D3(BJ)": 33.7, "PBE0-D3(BJ)": 32.8, "r²SCAN-D4": 42.6}], "agreement": {"margin": 4.0, "all methods": {"on_each_member's_sign": {"agree": 2, "disagree": 0}, "on_each_pair's_order": {"agree": 1, "disagree": 0}}, "PW6B95-D3(BJ) against ωB97M-V": {"on_each_member's_sign": {"agree": 2, "disagree": 0}, "on_each_pair's_order": {"agree": 1, "disagree": 0}, "mean_difference": -0.6, "mean_absolute_difference_as_percent_of_the_mean_size": 4.9, "mean_absolute_difference_in_changes_between_members_as_percent_of_their_mean_size": 11.4}, "PBE0-D3(BJ) against ωB97M-V": {"on_each_member's_sign": {"agree": 2, "disagree": 0}, "on_each_pair's_order": {"agree": 1, "disagree": 0}, "mean_difference": -6.8, "mean_absolute_difference_as_percent_of_the_mean_size": 10.4, "mean_absolute_difference_in_changes_between_members_as_percent_of_their_mean_size": 7.5}, "r²SCAN-D4 against ωB97M-V": {"on_each_member's_sign": {"agree": 2, "disagree": 0}, "on_each_pair's_order": {"agree": 1, "disagree": 0}, "mean_difference": -1.55, "mean_absolute_difference_as_percent_of_the_mean_size": 10.2, "mean_absolute_difference_in_changes_between_members_as_percent_of_their_mean_size": 23.8}}}]}